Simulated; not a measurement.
{"film": "amorphous In–Zn oxide (In:Zn = 1:2)", "defect": "one H in an oxygen vacancy", "series": "Single H atoms in oxygen vacancies in amorphous In–Zn oxide (In:Zn = 1:2), from site to site", "method": "Plane-wave PAW DFT in our DFT code, at the one k-point (¼, ¼, ¼) and at the film's own fixed lattice. r²SCAN found the structures, with the middle of a smooth cutoff at 330 eV in the searches and then at 540 eV. HSE06, DD-PBE0 and HISS are single points at those structures, at 510 eV. DD-PBE0 has 1/ε∞ = 0.249 of exact exchange, by the film's calculated ε∞, and HISS is a double range-separated hybrid. An even number of electrons was relaxed without spin, and then tested for a lower magnetic state in r²SCAN, but in the hybrids only at saddles with a narrow gap. \"HSE06, relaxed\" is no single point, but has each structure converged again in HSE06. At each charge DFT relaxed starting structures about the site, and for a full shell that stayed there a learned potential proposed more. The lowest form at the site was taken, which needn't be the lowest in the cell. Where hops were searched, it then settled, step by step, into any lower minimum that it reaches with its electrons kept, either over less than 0.2 eV or, if that minimum is no hop away, by a way no higher than its lowest hop. Values are for the settled form unless they say otherwise. Only forms with the H on metal were searched, and a hydroxyl beside trapped electrons may lie lower. Further electrons count as the defect's if a metal within 4.2 Å of the H has a good share of them, so their trap may be a new bond beside it. Some starts at −1 moved metals or an O by 1 to 3 Å to make room for one, and how fast such a form arises is unknown. The learned potential followed up only the first round of those starts, and only where that gave a new or lower form. A hop moves an O or H by over 1.5 Å to another site, or changes what an H is bonded to. It keeps any trapped electrons at every minimum and saddle on its way, and in r²SCAN has a barrier back of at least 0.15 eV. Its barrier is r²SCAN's highest saddle over the start, with no zero-point energy or correction for images. Where it has several, those within 0.1 eV of that one were tested too, and some lower ones, as where its prefactor is large. Its rate adds the waiting time over any of them that lengthens the wait by a quarter or more in some method. An untested one may still be the slowest. A rate is along that one way, and counts no time in any minimum but the start. A hop's end may fall further. A single hop may be undone, so these aren't the activation energies of diffusion. Climbing-image nudged elastic bands (NEBs) ran towards the likeliest neighbouring minima. A saddle was sought at each hump, and any that converged was relaxed down both sides, until saddles, or NEBs with no hump, joined the two ends, or a few rounds had run. The lowest hops found are given, with each sort of end in turn. Rates are from harmonic transition-state theory with quantum modes and no thermal expansion, times Skodje and Truhlar's tunnelling factor for a parabolic barrier. A prefactor is one saddle's rate divided by exp(−barrier/kT), so it includes the zero-point energy, which the barrier leaves out. Every method's rate has r²SCAN's prefactor, in which any other mode within 15 cm⁻¹ of zero counts as 15. The modes are the whole cell's, at the lower cutoff. Structures and charges are r²SCAN's. In, Ga and Zn count as bonded to O within 2.65, 2.35 and 2.5 Å, and to H within 2.45, 2.2 and 2.25. A bond to O is broken or made if it passes that by 0.15 Å on both sides. Coordinates are in Å from the O, the vacant site, the H or the middle of two H.", "film's_making": "The film is modelled by 7 cubic, periodic and stoichiometric cells of 156 atoms, with no surface and no hydrogen of their own. A learned potential cooled each from a melt, at 10 K/ps from 1,900 to 700 K, at no pressure. 1 more of this film's cells was dropped for beginning to crystallise. r²SCAN relaxed the cells to zero pressure, though a cube keeps a shear stress of about 1 GPa, and aged them: it put a vacancy (neutral, and +2) or a proton at each O, or a hydride beside each metal atom, relaxed, undid that and relaxed again, and kept any form that was over 0.04 eV lower with no O–O or metal–metal bond. A wider search can still find lower ones. A sputtered or ALD film isn't made so, and its structure may differ.", "known_errors": "At 34 sites r²SCAN's search was repeated with twice the effort and another seed. Of their 50 lowest barriers, 37 stayed within 0.05 eV. The rest moved by a median of 24%, and three several-fold, mostly as the defect began in another form. At the full cutoff and with opposite finite differences, 12 hops' r²SCAN prefactors moved by 0.08 of a decade (root mean square; 20%), but the harmonic approximation itself wasn't tested. Converged again in cells eight times as large, in r²SCAN at the lower cutoff, 61 barriers moved by 0.10 eV (root mean square; 12% of their mean), and most where the defect rearranges the film widely. Nine more had saddles whose filled level lay over r²SCAN's conduction edge or within 0.3 eV of it, and at least four of those ionised. Even with their electrons kept at the defect, the nine fell by 25% on average (17% in HSE06 at those structures), and two by over 75%. At the same structures, 31 r²SCAN barriers differed in VASP by 0.05 eV (root mean square; 6%). Against the RPA at the same structures, 36 barriers of defects with H were on average 12% lower in r²SCAN, and 7 to 8% in HSE06 and DD-PBE0, while HISS's scattered by 12%. For 24 of bare vacancies, the root mean square difference was 5% in HSE06 and DD-PBE0, 10% in r²SCAN and 14% in HISS.", "lab_check": "We found no measured barrier or rate that is known to be this defect's, so these values are unchecked. Models of films' anneals and transistors' drift that were built on like calculations have missed their tests against measurements.", "cell": {"atoms": "In24 Zn48 O84", "side_Å": 12.48, "film's_density_g/cm³": 6.17}, "site": "cell 4, site 141 (InZn3), an O that was chosen at random, apart from its cell's others", "charges": [{"charge": "+1", "start": {"vacant_O_site_in_the_perfect_film": {"its_metals_(and_how_many_O_each_has)": "Zn at 1.93 Å (5 O), Zn at 1.93 Å (5 O), Zn at 1.95 Å (4 O), In at 2.47 Å (5 O)", "Bader_charge_e": -1.29, "electron's_potential_energy_over_the_mean_at_O_eV": 0.15}, "hydrogen_is": "H on metal", "hydrogen": [{"nearest_O_Å": 2.665, "its_metals": "Zn at 1.69 Å (4 O), Zn at 1.71 Å (3 O), Zn at 2.15 Å (4 O)", "Bader_charge_e": -0.45}]}, "search": "36 relaxations at neighbouring places, 27 NEBs and 32 saddles", "ionising": "It can give electrons to the conduction band, as it becomes a hydroxyl. In r²SCAN the lowest such way found has its top 1.92 eV over the start. That is only an upper bound, and has no rate, since the band lies well over its true edge at this k-point.", "hops": [{"hop": "H moves among the metals", "saddles_on_the_way": 1, "H_moves_Å": [2.94], "film's_change": {"furthest_move": "Zn by 0.71 Å", "move_over_0.5_Å": "1 Zn and 1 O", "bonds_made": "1 In–O and 1 Zn–O"}, "saddle": {"its_unstable_mode_moves_most": "H", "hydrogen": [{"nearest_O_Å": 2.143, "its_metals": "Zn at 1.56 Å (4 O), Zn at 2.18 Å (4 O)", "Bader_charge_e": -0.39}], "atoms_within_3.5_Å_of_the_moving_H_xyz": "H 0.00 0.00 0.00; Zn -1.37 -0.58 0.46; O 1.84 -0.81 -0.74; Zn 1.03 0.79 -1.75; Zn 1.86 -0.95 1.17; O -1.46 1.30 1.66; Zn 0.65 -2.11 -1.58; O 1.09 2.44 -0.65; O -1.15 -2.53 -0.74; O -2.79 0.05 -0.79; O 1.73 0.58 2.30; In -0.67 2.84 0.49; Zn -0.13 0.85 3.03; Zn -2.21 1.56 -1.82; O -0.58 1.24 -2.97; O -2.63 -1.30 1.74; In 2.35 2.30 1.13", "imaginary_wavenumber_cm⁻¹": 287}, "end": {"hydrogen_is": "H on metal", "hydrogen": [{"nearest_O_Å": 2.439, "its_metals": "Zn at 1.66 Å (4 O), Zn at 1.72 Å (4 O)", "Bader_charge_e": -0.43}]}, "end_over_the_start_eV": {"r²SCAN": 0.88, "HSE06": 0.92, "DD-PBE0": 0.92, "HISS": 1.02, "HSE06, relaxed": 0.91}, "barrier_eV": {"r²SCAN": 1.04, "HSE06": 1.06, "DD-PBE0": 1.06, "HISS": 1.1, "HSE06, relaxed": 1.06}, "barrier's_range_across_methods": {"eV": 0.06, "percent_of_their_mean": 6}, "zero-point_change_eV": -0.03, "rates": {"100 °C": {"prefactor_THz": 24.0, "log10_of_the_rate_per_second": {"r²SCAN": -0.7, "HSE06": -0.9, "DD-PBE0": -0.9, "HISS": -1.5, "HSE06, relaxed": -0.9}, "range_in_decades": 0.8, "H's_rate_over_D's": 1.4}, "250 °C": {"prefactor_THz": 23.0, "log10_of_the_rate_per_second": {"r²SCAN": 3.3, "HSE06": 3.2, "DD-PBE0": 3.2, "HISS": 2.8, "HSE06, relaxed": 3.2}, "range_in_decades": 0.6, "H's_rate_over_D's": 1.3}, "400 °C": {"prefactor_THz": 22.0, "log10_of_the_rate_per_second": {"r²SCAN": 5.6, "HSE06": 5.4, "DD-PBE0": 5.4, "HISS": 5.1, "HSE06, relaxed": 5.4}, "range_in_decades": 0.4, "H's_rate_over_D's": 1.3}}}, {"hop": "from H on metal to a hydroxyl", "saddles_on_the_way": 1, "H_moves_Å": [2.1], "film's_change": {"furthest_move": "Zn by 0.48 Å", "bonds_broken": "1 Zn–O"}, "saddle": {"its_unstable_mode_moves_most": "H", "hydrogen": [{"nearest_O_Å": 1.495, "its_metals": "Zn at 1.69 Å (3 O), Zn at 1.96 Å (3 O)", "Bader_charge_e": -0.03}], "atoms_within_3.5_Å_of_the_moving_H_xyz": "H 0.00 0.00 0.00; O -0.56 -0.75 -1.17; Zn -0.75 1.46 0.38; Zn 1.63 0.82 0.72; Zn 1.31 -0.27 -2.14; O 2.03 1.28 -1.14; O -2.32 0.78 1.44; O -1.74 1.96 -1.18; In 0.00 -2.78 -0.84; Zn -1.16 -0.18 2.69; O 2.70 -0.85 0.92; O -0.16 -2.77 1.23; In -2.09 0.25 -2.29; O 1.82 -2.10 -1.70", "imaginary_wavenumber_cm⁻¹": 1196}, "end": {"hydrogen_is": "a hydroxyl", "hydrogen": [{"nearest_O_Å": 0.976, "next_O_Å": 2.73, "between_those_O_Å": 2.93, "nearest_O's_metals": "In at 2.18 Å (5 O), In at 2.20 Å (5 O), Zn at 2.44 Å (5 O)", "Bader_charge_e": 0.52}], "trapped_electrons": {"of_the_highest_filled_level": "Zn with 3 O has 14% (and gains 0.49 e), Zn with 3 O has 14% (and gains 0.38 e), Zn with 4 O has 5% (and gains 0.09 e)", "closest_of_those_metals": "Zn–Zn at 2.46 Å, against 3.06 in the perfect film"}}, "end_over_the_start_eV": {"r²SCAN": 0.15, "HSE06": 0.14, "DD-PBE0": 0.16, "HISS": 0.32}, "barrier_eV": {"r²SCAN": 1.11, "HSE06": 1.2, "DD-PBE0": 1.21, "HISS": 1.36, "HSE06, relaxed": 1.2}, "barrier's_range_across_methods": {"eV": 0.25, "percent_of_their_mean": 21}, "zero-point_change_eV": -0.04, "rates": {"100 °C": {"prefactor_THz": 54.0, "log10_of_the_rate_per_second": {"r²SCAN": -1.2, "HSE06": -2.5, "DD-PBE0": -2.6, "HISS": -4.6, "HSE06, relaxed": -2.5}, "range_in_decades": 3.4, "H's_rate_over_D's": 3.3}, "250 °C": {"prefactor_THz": 23.0, "log10_of_the_rate_per_second": {"r²SCAN": 2.7, "HSE06": 1.8, "DD-PBE0": 1.7, "HISS": 0.3, "HSE06, relaxed": 1.8}, "range_in_decades": 2.4, "H's_rate_over_D's": 2.1}, "400 °C": {"prefactor_THz": 17.0, "log10_of_the_rate_per_second": {"r²SCAN": 4.9, "HSE06": 4.2, "DD-PBE0": 4.2, "HISS": 3.1, "HSE06, relaxed": 4.2}, "range_in_decades": 1.9, "H's_rate_over_D's": 1.7}}, "notes": ["At the end, in r²SCAN, the highest filled level lies over the conduction edge or within 0.3 eV of it, so in a larger cell the band may take its electrons.", "At the end, relaxing in HSE06 led to another structure, with a move of 1.2 Å, so that has no value."]}, {"hop": "from H on metal to a hydroxyl", "saddles_on_the_way": 2, "H_moves_Å": [1.68], "film's_change": {"furthest_move": "Zn by 2.18 Å", "move_over_0.5_Å": "3 Zn, 4 O and 1 In", "bonds_broken": "2 In–O and 8 Zn–O", "bonds_made": "2 In–O and 4 Zn–O"}, "saddle": {"its_unstable_mode_moves_most": "H", "hydrogen": [{"nearest_O_Å": 1.588, "its_metals": "Zn at 1.70 Å (2 O), Zn at 2.11 Å (3 O), Zn at 2.15 Å (3 O)", "Bader_charge_e": -0.08}], "atoms_within_3.5_Å_of_the_moving_H_xyz": "H 0.00 0.00 0.00; O -0.31 0.49 1.48; Zn -0.40 -1.15 -1.19; Zn -1.04 1.09 -1.48; Zn 1.81 0.39 -1.10; Zn 0.21 2.25 0.82; O -2.56 0.40 -0.39; Zn -2.24 0.11 1.67; O 2.02 2.01 -0.02; O -1.08 2.81 -0.61; O 2.60 -1.38 -0.89; O -0.23 -3.02 -0.64; In 1.68 -2.58 0.54; In 0.89 -0.19 3.09; O 0.65 -2.19 2.32; O -1.13 -1.58 -2.86", "imaginary_wavenumber_cm⁻¹": 876}, "end": {"hydrogen_is": "a hydroxyl", "hydrogen": [{"nearest_O_Å": 0.974, "next_O_Å": 2.38, "between_those_O_Å": 2.81, "nearest_O's_metals": "Zn at 2.04 Å (4 O), Zn at 2.08 Å (5 O), In at 2.21 Å (6 O)", "Bader_charge_e": 0.54}], "trapped_electrons": {"of_the_highest_filled_level": "Zn with 2 O has 13% (and gains 0.61 e), Zn with 3 O has 10% (and gains 0.32 e), Zn with 3 O has 10% (and gains 0.33 e)", "closest_of_those_metals": "Zn–Zn at 2.31 Å, against 2.82 in the perfect film"}}, "end_over_the_start_eV": {"r²SCAN": 0.27, "HSE06": 0.25, "DD-PBE0": 0.25, "HISS": 0.35, "HSE06, relaxed": 0.23}, "barrier_eV": {"r²SCAN": 1.44, "HSE06": 1.55, "DD-PBE0": 1.55, "HISS": 1.75, "HSE06, relaxed": 1.55}, "barrier's_range_across_methods": {"eV": 0.31, "percent_of_their_mean": 20}, "zero-point_change_eV": -0.08, "rates": {"100 °C": {"prefactor_THz": 770.0, "log10_of_the_rate_per_second": {"r²SCAN": -4.6, "HSE06": -6.1, "DD-PBE0": -6.1, "HISS": -8.7, "HSE06, relaxed": -6.0}, "range_in_decades": 4.2, "H's_rate_over_D's": 2.5}, "250 °C": {"prefactor_THz": 400.0, "log10_of_the_rate_per_second": {"r²SCAN": 0.7, "HSE06": -0.4, "DD-PBE0": -0.4, "HISS": -2.2, "HSE06, relaxed": -0.3}, "range_in_decades": 3.0, "H's_rate_over_D's": 1.9}, "400 °C": {"prefactor_THz": 300.0, "log10_of_the_rate_per_second": {"r²SCAN": 3.7, "HSE06": 2.9, "DD-PBE0": 2.9, "HISS": 1.4, "HSE06, relaxed": 2.9}, "range_in_decades": 2.3, "H's_rate_over_D's": 1.7}}}]}], "note_on_the_runs": "A run of rough relaxations has up to four, with the time of all and the steps of the longest.", "run_times": ["rough r²SCAN relaxations of a search, in our DFT code, 9 runs (156 atoms): 403 to 774 s each on 4 vCPUs (AMD EPYC, Intel Xeon).", "rough r²SCAN bands, with their saddles and descents, in our DFT code, 19 runs (156 atoms): 125 to 2,382 s each on 8 vCPUs (AMD EPYC, Intel Xeon).", "rough r²SCAN bands, with their saddles and descents, in our DFT code, 8 runs (156 atoms): 416 to 2,112 s each on 4 vCPUs (AMD EPYC, Intel Xeon).", "r²SCAN saddle search and single point, in our DFT code, 4 runs (156 atoms): 193 to 593 s each on 8 vCPUs (AMD EPYC, Intel Xeon).", "single points in HSE06, DD-PBE0, HISS, with the search for lower states, in our DFT code, 6 runs (156 atoms): 39 to 96 s each on one H100.", "HSE06 saddle search and single point, in our DFT code, 3 runs (156 atoms): 25 to 33 s each on one H100.", "r²SCAN relaxation and single point, in our DFT code, 3 runs (156 atoms): 149 to 442 s each on 8 vCPUs (AMD EPYC, Intel Xeon).", "HSE06 relaxation and single point, in our DFT code, 3 runs (156 atoms): 21 to 25 s each on one H100.", "the whole cell's rough r²SCAN force constants, by finite differences, in our DFT code, 2 runs (156 atoms): 181 to 182 s each on one H100.", "the whole cell's rough r²SCAN force constants, by finite differences, in our DFT code, 2 runs (156 atoms): 11,746 to 20,995 s each on 4 vCPUs (AMD EPYC, Intel Xeon)."]}